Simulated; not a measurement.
{"material": "P4₁2₁2 MgAs₄(103) on P-43m Cu₃VS₄(110)", "family": "junctions of semiconductors and insulators", "design": {"substrate": "Cu3VS4", "film": "MgAs4", "fit": 1}, "method": "One abrupt interface between two stoichiometric slabs in vacuum, at 0 K, with the film strained to the substrate. Indices are on the axes of each space group's standard setting. Each crystal was relaxed beforehand in r²SCAN+rVV10 in VASP. The learned potential PET-MAD ranked its faces and endings, and with D3 chose the arrangement, and but for magnetic metals and some other magnets set the film's thinning and inner displacements and each slab's far face, which DFT holds as they are. r²SCAN+rVV10 in our DFT code (PAW, 480 eV, dipole correction) relaxed up to 6 Å on each side of the interface, and the same atoms of each slab alone, for up to three pairs of endings. The values are those of the pair with the highest work of separation less the cost of its two cuts, which is the potential's less what the bare slabs gain in DFT. Band edges are those of the unstrained bulk crystals in HSE06, plus any spin–orbit shift from r²SCAN in VASP, lined up by the atoms' potentials in each slab's middle, and followed to the interface along any field there.", "check_against_measurements": {"summary": "The valence offsets were compared with published measurements on 103 pairs, whatever face was measured, and the conduction offsets on 40, many of them derived from measured gaps. They were 0.91 and 0.93 eV off (root mean square). Half of the valence offsets were within 0.38 eV, but 19 missed by over 1 eV, and the worst by 3.9 eV. Sorted afterwards, those with a face that is said to be made neutral by a partly filled plane, or with a warning of a field, did no better than predicting no change, and those with a gap of over 6 eV were about 1.2 eV off. The work and the dipole are unchecked. About a fifth of the library was added after this comparison: most of its magnets, ordered alloys and semimetals, every crystal of over 24 atoms, and those with Pr, Nd or a noble gas.", "properties": {"valence offset": {"bar": "missed, with a mean error in a change of 0.92 eV, against a bar of 0.35 and 1.76 for predicting no change", "least_change_taken_as_resolved": "0.95 eV"}, "conduction offset": {"bar": "missed, with a mean error in a change of 0.70 eV, against a bar of 0.35 and 1.42 for predicting no change", "least_change_taken_as_resolved": "0.95 eV"}}}, "warnings": ["Nothing tests how far the two crystals would react in time, or whether this interface could be grown. Other faces, endings or oxygen contents can give very different values."], "caution": "Some of these results are doubtful; see the notes after them.", "substrate": {"formula": "Cu3VS4", "space_group": "P-43m", "lattice_lengths_A": [5.342, 5.342, 5.342], "face": "(110)", "cells_in_the_ending": 1, "outer_planes_before_relaxing": "CuS, CuVS₂ at 1.9 Å (the cut goes through a plane of Cu₂S₂, and leaves it partly filled, with CuS)", "on_the_relaxed_bare_face": "each element's outermost atom lies at a depth of 0.0 Å for S, 0.3 Å for Cu and 1.8 Å for V", "hse06_gap_eV": 2.0, "r2scan_rvv10_gap_without_spin_orbit_coupling_eV": 1.19, "spin_orbit_coupling_included": true, "bare_ionisation_energy_eV": 5.3, "bare_electron_affinity_eV": 3.29}, "film": {"formula": "MgAs4", "space_group": "P4_12_12", "lattice_lengths_A": [5.401, 5.401, 15.846], "face": "(103)", "cells_in_the_ending": 1, "outer_planes_before_relaxing": "As₂, As₄ at 0.4 Å, MgAs₂ at 1.0 Å, Mg at 1.2 Å", "on_the_relaxed_bare_face": "each element's outermost atom lies at a depth of 0.0 Å for As and 1.3 Å for Mg", "note": "The lattice lengths are the unstrained crystal's, and the bare levels the strained film's.", "hse06_gap_eV": 1.4, "r2scan_rvv10_gap_without_spin_orbit_coupling_eV": 1.08, "spin_orbit_coupling_included": true, "bare_ionisation_energy_eV": 5.38, "bare_electron_affinity_eV": 3.98}, "fit": "1 cell of MgAs₄(103) on 3 of Cu₃VS₄(110), with [010] along [001], in 121.1 Å² and 264 atoms; the film is strained by +0.0% and −1.1% in the plane and +0.5% along its normal", "values": {"valence_offset_eV": 0.27, "conduction_offset_eV": -0.33, "work_of_separation_J_per_m2": 0.81, "shortest_distance_across_A": 2.3, "interface_dipole_eV": 0.36, "alignment": "straddling (type I), with the lower conduction edge in MgAs₄ and the higher valence edge in MgAs₄"}, "standard_errors": {}, "definitions": {"valence_offset_eV": "The film's valence edge less the substrate's.", "conduction_offset_eV": "The film's conduction edge less the substrate's.", "work_of_separation_J_per_m2": "The energy to part the interface into two relaxed slabs, with the film still strained.", "shortest_distance_across_A": "The shortest distance between an atom of the substrate and one of the film.", "interface_dipole_eV": "How far joining raises the film's levels against the substrate's, from where a common vacuum level puts them."}, "search": ["the learned potential PET-MAD, with D3's dispersion, relaxed 64 placings of 2 pairs of endings, and has a work of separation of 0.86 J/m² for this one", "Cu₃VS₄ ends, before relaxing and in one cell of its face, in CuS, CuVS₂ at 1.9 Å (the cut goes through a plane of Cu₂S₂, and leaves it partly filled, with CuS)", "MgAs₄ ends, before relaxing and in one cell of its face, in As₂, As₄ at 0.4 Å, MgAs₂ at 1.0 Å, Mg at 1.2 Å", "MgAs₄ is chiral, and the search may have laid it in either hand"], "other_endings": ["in the same DFT with MgAs₄ ending in As₂, As at 0.4 Å, As₃ at 1.6 Å, MgAs₂ at 2.1 Å (the cut goes through a plane of As₅, and leaves it partly filled, with As₂), which ranks 0.09 J/m² behind: valence offset +0.46 eV, conduction offset −0.14 eV, dipole +0.43 eV and work of separation 0.77 J/m², with a bare ionisation energy of 5.27 eV for MgAs₄ and As–Cu nearest across (its joined cell's furthest atom, of Cu, moved 1.03 Å; less sure, for next to no gap in the joined cell and states deep in a bare slab's gap)"], "bonding": "shortest distance across 2.30 Å (As–Cu, the film's atom first); contacts within 1.17 times their covalent radii and 0.7 Å of both atoms' shortest: As–Cu 4.1 per nm² at 2.30–2.62 Å, Mg–S 0.8 per nm² at 2.67 Å, Mg–Cu 0.8 per nm² at 2.85 Å", "structure": {"cell_A": [[5.342, 0.0, 0.0], [0.0, 22.665, 0.0], [0.0, 0.0, 60.48]], "symbols": "Cu S Cu V S S S Cu Cu S Cu V S S S Cu Cu S Cu V S S S Cu Cu S Cu V S S S Cu Cu S Cu V S S S Cu Cu S Cu V S S S Cu Cu S Cu V S S S Cu Cu S Cu V S S S Cu Cu S Cu V S S S Cu Cu S Cu V S S S Cu Cu S Cu V S S S Cu Cu S Cu V S S S Cu Cu S Cu V S S S Cu Cu S Cu V S S S Cu Cu S Cu V S S S Cu Cu S Cu V S S S Cu Cu S Cu V S S S Cu Cu S Cu V S S S Cu As As As As As As Mg As As Mg Mg As As Mg As As As As As As As As As As As As Mg As As Mg Mg As As Mg As As As As As As As As As As As As Mg As As Mg Mg As As Mg As As As As As As As As As As As As Mg As As Mg Mg As As Mg As As As As As As As As As As As As Mg As As Mg Mg As As Mg As As As As As As As As As As As As Mg As As Mg Mg As As Mg As As As As As As", "substrate_atoms": 144, "positions_from_the_learned_potential_A": [[2.9, 1.99, 7.76], [3.96, 0.12, 7.4], [5.34, 0.02, 9.21], [2.67, 22.65, 9.2], [1.36, 1.86, 9.29], [1.43, 5.79, 9.17], [3.94, 22.63, 11.01], [2.63, 5.66, 11.1], [2.69, 1.87, 11.13], [3.94, 3.78, 11.21], [0.0, 3.78, 13.01], [2.67, 3.78, 13.01], [1.4, 5.58, 13.01], [1.4, 1.98, 13.01], [3.95, 3.78, 14.81], [2.67, 1.89, 14.9], [2.67, 5.67, 14.9], [3.95, 0.0, 14.99], [0.0, 0.0, 16.79], [2.67, 0.0, 16.79], [1.4, 1.8, 16.79], [1.4, 5.75, 16.79], [3.95, 0.0, 18.59], [2.67, 5.67, 18.68], [2.67, 1.89, 18.68], [3.95, 3.78, 18.76], [0.0, 3.78, 20.57], [2.67, 3.78, 20.57], [1.4, 5.58, 20.57], [1.4, 1.98, 20.57], [3.95, 3.78, 22.37], [2.67, 1.89, 22.45], [2.67, 5.67, 22.45], [3.95, 0.0, 22.54], [5.34, 22.62, 24.35], [2.67, 22.65, 24.36], [1.37, 1.77, 24.33], [1.37, 5.74, 24.3], [3.93, 0.03, 26.16], [2.64, 5.65, 26.18], [2.58, 1.87, 26.25], [3.86, 3.75, 26.31], [5.21, 3.77, 28.13], [2.53, 3.79, 28.06], [1.22, 5.59, 27.96], [1.32, 2.01, 28.14], [3.72, 3.94, 29.92], [1.93, 5.34, 30.05], [2.9, 9.54, 7.76], [3.96, 7.68, 7.4], [5.34, 7.58, 9.21], [2.67, 7.54, 9.2], [1.36, 9.42, 9.29], [1.43, 13.35, 9.17], [3.94, 7.52, 11.01], [2.63, 13.21, 11.1], [2.69, 9.42, 11.13], [3.94, 11.33, 11.21], [0.0, 11.33, 13.01], [2.67, 11.33, 13.01], [1.4, 13.13, 13.01], [1.4, 9.53, 13.01], [3.95, 11.33, 14.81], [2.67, 9.44, 14.9], [2.67, 13.22, 14.9], [3.95, 7.55, 14.99], [0.0, 7.55, 16.79], [2.67, 7.55, 16.79], [1.4, 9.36, 16.79], [1.4, 13.31, 16.79], [3.95, 7.55, 18.59], [2.67, 13.22, 18.68], [2.67, 9.44, 18.68], [3.95, 11.33, 18.76], [0.0, 11.33, 20.57], [2.67, 11.33, 20.57], [1.4, 13.13, 20.57], [1.4, 9.53, 20.57], [3.95, 11.33, 22.37], [2.67, 9.44, 22.45], [2.67, 13.22, 22.45], [3.95, 7.55, 22.54], [5.33, 7.54, 24.33], [2.65, 7.54, 24.31], [1.38, 9.34, 24.3], [1.43, 13.34, 24.39], [3.93, 7.53, 26.11], [2.77, 13.27, 26.26], [2.77, 9.49, 26.07], [4.05, 11.37, 26.17], [0.17, 11.34, 27.93], [2.82, 11.23, 27.99], [1.67, 13.11, 28.26], [1.51, 9.52, 27.94], [4.14, 10.89, 29.66], [3.03, 12.78, 30.13], [2.9, 17.1, 7.76], [3.96, 15.23, 7.4], [5.34, 15.13, 9.21], [2.67, 15.09, 9.2], [1.36, 16.97, 9.29], [1.43, 20.9, 9.17], [3.94, 15.08, 11.01], [2.63, 20.77, 11.1], [2.69, 16.98, 11.13], [3.94, 18.89, 11.21], [0.0, 18.89, 13.01], [2.67, 18.89, 13.01], [1.4, 20.69, 13.01], [1.4, 17.09, 13.01], [3.95, 18.89, 14.81], [2.67, 17.0, 14.9], [2.67, 20.78, 14.9], [3.95, 15.11, 14.99], [0.0, 15.11, 16.79], [2.67, 15.11, 16.79], [1.4, 16.91, 16.79], [1.4, 20.86, 16.79], [3.95, 15.11, 18.59], [2.67, 20.78, 18.68], [2.67, 17.0, 18.68], [3.95, 18.89, 18.76], [0.0, 18.89, 20.57], [2.67, 18.89, 20.57], [1.4, 20.69, 20.57], [1.4, 17.09, 20.57], [3.95, 18.89, 22.37], [2.67, 17.0, 22.45], [2.67, 20.78, 22.45], [3.95, 15.11, 22.54], [0.03, 15.14, 24.34], [2.7, 15.15, 24.37], [1.43, 16.95, 24.38], [1.42, 20.84, 24.39], [3.99, 15.18, 26.16], [2.68, 20.8, 26.34], [2.66, 17.05, 26.32], [3.98, 18.93, 26.43], [0.08, 18.94, 28.2], [2.76, 18.91, 28.28], [1.48, 20.73, 28.31], [1.5, 17.14, 28.27], [4.05, 18.95, 30.02], [2.32, 20.46, 30.45], [4.15, 20.04, 53.08], [2.47, 18.51, 52.63], [3.86, 16.48, 52.76], [3.33, 22.18, 52.65], [2.13, 14.76, 52.62], [3.69, 3.53, 52.64], [3.32, 12.44, 51.81], [4.54, 5.71, 52.2], [4.06, 9.9, 52.12], [5.15, 1.48, 51.58], [2.81, 7.72, 51.18], [1.41, 21.99, 51.24], [1.9, 3.4, 50.98], [0.59, 19.38, 50.86], [1.0, 5.64, 50.65], [4.84, 16.91, 50.56], [0.47, 9.57, 50.54], [1.3, 15.26, 50.4], [5.26, 13.26, 50.17], [1.66, 11.61, 49.99], [4.26, 1.22, 49.14], [2.41, 22.36, 49.01], [3.87, 20.36, 48.93], [3.26, 3.4, 48.91], [2.12, 18.7, 48.77], [3.71, 7.38, 48.72], [3.22, 16.23, 48.48], [4.58, 9.58, 48.35], [4.09, 13.71, 48.1], [5.3, 5.32, 48.04], [2.6, 11.53, 47.48], [1.42, 3.15, 47.37], [1.9, 7.27, 47.15], [0.5, 0.61, 47.08], [1.01, 9.46, 46.71], [4.76, 20.8, 46.72], [0.62, 13.48, 46.61], [1.21, 19.17, 46.59], [5.16, 17.14, 46.49], [1.69, 15.63, 46.23], [4.36, 5.08, 45.48], [2.48, 3.57, 45.23], [3.88, 1.54, 45.13], [3.29, 7.22, 45.1], [2.09, 22.57, 45.0], [3.68, 11.25, 45.0], [3.17, 20.09, 44.64], [4.57, 13.44, 44.57], [4.1, 17.56, 44.34], [5.27, 9.18, 44.24], [2.6, 15.39, 43.69], [1.42, 7.01, 43.58], [1.9, 11.13, 43.36], [0.5, 4.47, 43.29], [1.01, 13.32, 42.92], [4.76, 2.0, 42.93], [0.62, 17.35, 42.82], [1.21, 0.37, 42.8], [5.16, 21.0, 42.7], [1.69, 19.49, 42.44], [4.36, 8.94, 41.69], [2.48, 7.43, 41.43], [3.88, 5.4, 41.34], [3.29, 11.08, 41.31], [2.09, 3.76, 41.2], [3.68, 15.11, 41.21], [3.17, 1.29, 40.85], [4.57, 17.3, 40.77], [4.1, 21.42, 40.55], [5.27, 13.04, 40.45], [2.6, 19.25, 39.89], [1.42, 10.87, 39.78], [1.9, 14.99, 39.56], [0.5, 8.33, 39.49], [1.01, 17.18, 39.13], [4.76, 5.86, 39.13], [0.62, 21.21, 39.03], [1.21, 4.23, 39.0], [5.16, 2.2, 38.9], [1.69, 0.69, 38.65], [4.36, 12.8, 37.89], [2.48, 11.29, 37.64], [3.88, 9.26, 37.55], [3.29, 14.94, 37.51], [2.09, 7.63, 37.41], [3.68, 18.97, 37.41], [3.17, 5.15, 37.05], [4.57, 21.16, 36.98], [4.1, 2.61, 36.76], [5.27, 16.9, 36.65], [2.61, 0.44, 36.09], [1.4, 14.75, 36.03], [1.89, 18.86, 35.79], [0.55, 12.2, 35.74], [1.03, 21.06, 35.41], [4.78, 9.73, 35.35], [0.63, 2.34, 35.25], [1.21, 8.06, 35.21], [5.17, 6.01, 35.09], [1.7, 4.48, 34.86], [4.28, 16.83, 34.12], [2.48, 15.25, 33.91], [3.97, 13.32, 33.84], [3.16, 18.92, 33.66], [2.23, 11.61, 33.72], [3.64, 0.02, 33.57], [3.17, 8.95, 33.33], [4.7, 2.15, 33.12], [4.27, 6.4, 32.83], [0.02, 20.76, 32.98], [2.79, 4.0, 32.38], [1.39, 18.71, 32.03], [1.93, 22.42, 31.87], [0.55, 16.21, 32.15], [1.07, 1.96, 31.42], [4.7, 13.78, 31.56], [1.17, 6.46, 31.9], [1.23, 12.12, 31.6], [0.18, 9.89, 31.93], [1.8, 8.56, 30.93]], "relaxed_positions_A": [[2.9, 1.99, 7.76], [3.96, 0.12, 7.4], [5.34, 0.02, 9.21], [2.67, 22.65, 9.2], [1.36, 1.86, 9.29], [1.43, 5.79, 9.17], [3.94, 22.63, 11.01], [2.63, 5.66, 11.1], [2.69, 1.87, 11.13], [3.94, 3.78, 11.21], [0.0, 3.78, 13.01], [2.67, 3.78, 13.01], [1.4, 5.58, 13.01], [1.4, 1.98, 13.01], [3.95, 3.78, 14.81], [2.67, 1.89, 14.9], [2.67, 5.67, 14.9], [3.95, 0.0, 14.99], [0.0, 0.0, 16.79], [2.67, 0.0, 16.79], [1.4, 1.8, 16.79], [1.4, 5.75, 16.79], [3.95, 0.0, 18.59], [2.67, 5.67, 18.68], [2.67, 1.89, 18.68], [3.95, 3.78, 18.76], [0.0, 3.78, 20.57], [2.67, 3.78, 20.57], [1.4, 5.58, 20.57], [1.4, 1.98, 20.57], [3.95, 3.78, 22.37], [2.67, 1.89, 22.45], [2.67, 5.67, 22.45], [3.95, 0.0, 22.54], [5.33, 22.63, 24.35], [2.67, 22.66, 24.35], [1.37, 1.78, 24.31], [1.37, 5.74, 24.31], [3.93, 0.03, 26.15], [2.62, 5.67, 26.19], [2.58, 1.87, 26.22], [3.84, 3.76, 26.29], [5.19, 3.75, 28.1], [2.51, 3.77, 28.06], [1.2, 5.58, 27.98], [1.3, 2.0, 28.09], [3.72, 3.91, 29.9], [1.98, 5.36, 30.04], [2.9, 9.54, 7.76], [3.96, 7.68, 7.4], [5.34, 7.58, 9.21], [2.67, 7.54, 9.2], [1.36, 9.42, 9.29], [1.43, 13.35, 9.17], [3.94, 7.52, 11.01], [2.63, 13.21, 11.1], [2.69, 9.42, 11.13], [3.94, 11.33, 11.21], [0.0, 11.33, 13.01], [2.67, 11.33, 13.01], [1.4, 13.13, 13.01], [1.4, 9.53, 13.01], [3.95, 11.33, 14.81], [2.67, 9.44, 14.9], [2.67, 13.22, 14.9], [3.95, 7.55, 14.99], [0.0, 7.55, 16.79], [2.67, 7.55, 16.79], [1.4, 9.36, 16.79], [1.4, 13.31, 16.79], [3.95, 7.55, 18.59], [2.67, 13.22, 18.68], [2.67, 9.44, 18.68], [3.95, 11.33, 18.76], [0.0, 11.33, 20.57], [2.67, 11.33, 20.57], [1.4, 13.13, 20.57], [1.4, 9.53, 20.57], [3.95, 11.33, 22.37], [2.67, 9.44, 22.45], [2.67, 13.22, 22.45], [3.95, 7.55, 22.54], [5.33, 7.54, 24.33], [2.65, 7.54, 24.31], [1.38, 9.34, 24.29], [1.43, 13.34, 24.39], [3.93, 7.53, 26.11], [2.76, 13.26, 26.26], [2.76, 9.48, 26.06], [4.05, 11.37, 26.17], [0.16, 11.34, 27.95], [2.8, 11.22, 27.99], [1.67, 13.11, 28.27], [1.48, 9.52, 27.9], [4.11, 10.88, 29.66], [3.05, 12.8, 30.13], [2.9, 17.1, 7.76], [3.96, 15.23, 7.4], [5.34, 15.13, 9.21], [2.67, 15.09, 9.2], [1.36, 16.97, 9.29], [1.43, 20.9, 9.17], [3.94, 15.08, 11.01], [2.63, 20.77, 11.1], [2.69, 16.98, 11.13], [3.94, 18.89, 11.21], [0.0, 18.89, 13.01], [2.67, 18.89, 13.01], [1.4, 20.69, 13.01], [1.4, 17.09, 13.01], [3.95, 18.89, 14.81], [2.67, 17.0, 14.9], [2.67, 20.78, 14.9], [3.95, 15.11, 14.99], [0.0, 15.11, 16.79], [2.67, 15.11, 16.79], [1.4, 16.91, 16.79], [1.4, 20.86, 16.79], [3.95, 15.11, 18.59], [2.67, 20.78, 18.68], [2.67, 17.0, 18.68], [3.95, 18.89, 18.76], [0.0, 18.89, 20.57], [2.67, 18.89, 20.57], [1.4, 20.69, 20.57], [1.4, 17.09, 20.57], [3.95, 18.89, 22.37], [2.67, 17.0, 22.45], [2.67, 20.78, 22.45], [3.95, 15.11, 22.54], [0.02, 15.14, 24.34], [2.7, 15.14, 24.36], [1.43, 16.94, 24.37], [1.42, 20.84, 24.39], [3.98, 15.17, 26.15], [2.67, 20.8, 26.33], [2.67, 17.05, 26.3], [3.97, 18.93, 26.44], [0.06, 18.94, 28.22], [2.72, 18.9, 28.25], [1.47, 20.73, 28.3], [1.46, 17.14, 28.24], [3.98, 18.92, 30.04], [2.41, 20.53, 30.4], [4.15, 20.07, 53.14], [2.47, 18.54, 52.69], [3.86, 16.5, 52.82], [3.34, 22.21, 52.7], [2.13, 14.79, 52.68], [3.69, 3.55, 52.7], [3.33, 12.47, 51.87], [4.54, 5.74, 52.26], [4.06, 9.93, 52.18], [5.15, 1.51, 51.64], [2.81, 7.74, 51.23], [1.42, 22.02, 51.3], [1.9, 3.43, 51.04], [0.59, 19.41, 50.92], [1.01, 5.67, 50.71], [4.85, 16.93, 50.62], [0.47, 9.6, 50.6], [1.3, 15.29, 50.46], [5.26, 13.28, 50.23], [1.66, 11.64, 50.05], [4.26, 1.25, 49.2], [2.41, 22.38, 49.07], [3.88, 20.39, 48.99], [3.26, 3.42, 48.97], [2.13, 18.72, 48.83], [3.72, 7.4, 48.78], [3.22, 16.26, 48.54], [4.59, 9.61, 48.41], [4.1, 13.74, 48.16], [5.31, 5.35, 48.1], [2.61, 11.55, 47.54], [1.42, 3.18, 47.43], [1.9, 7.3, 47.21], [0.5, 0.64, 47.14], [1.02, 9.49, 46.77], [4.76, 20.83, 46.78], [0.62, 13.51, 46.67], [1.21, 19.2, 46.65], [5.16, 17.17, 46.55], [1.69, 15.65, 46.29], [4.36, 5.11, 45.54], [2.49, 3.59, 45.29], [3.89, 1.56, 45.19], [3.29, 7.25, 45.16], [2.09, 22.59, 45.06], [3.68, 11.27, 45.06], [3.17, 20.12, 44.7], [4.57, 13.46, 44.62], [4.1, 17.58, 44.4], [5.27, 9.21, 44.3], [2.61, 15.41, 43.75], [1.42, 7.04, 43.64], [1.9, 11.16, 43.41], [0.5, 4.5, 43.35], [1.02, 13.35, 42.98], [4.76, 2.02, 42.99], [0.62, 17.37, 42.88], [1.21, 0.39, 42.86], [5.16, 21.03, 42.75], [1.69, 19.52, 42.5], [4.36, 8.97, 41.75], [2.49, 7.45, 41.49], [3.89, 5.43, 41.4], [3.29, 11.11, 41.36], [2.09, 3.79, 41.26], [3.68, 15.13, 41.26], [3.17, 1.32, 40.9], [4.57, 17.33, 40.83], [4.1, 21.44, 40.61], [5.27, 13.07, 40.5], [2.61, 19.27, 39.95], [1.42, 10.9, 39.84], [1.9, 15.02, 39.62], [0.5, 8.36, 39.55], [1.02, 17.21, 39.19], [4.76, 5.89, 39.19], [0.62, 21.23, 39.08], [1.21, 4.26, 39.06], [5.16, 2.22, 38.96], [1.69, 0.71, 38.71], [4.36, 12.83, 37.95], [2.49, 11.31, 37.7], [3.89, 9.29, 37.6], [3.29, 14.97, 37.57], [2.09, 7.65, 37.47], [3.68, 18.99, 37.47], [3.17, 5.18, 37.11], [4.57, 21.19, 37.04], [4.1, 2.64, 36.81], [5.27, 16.93, 36.71], [2.62, 0.48, 36.15], [1.42, 14.78, 36.06], [1.9, 18.89, 35.84], [0.56, 12.24, 35.78], [1.03, 21.09, 35.47], [4.79, 9.75, 35.4], [0.6, 2.36, 35.27], [1.21, 8.08, 35.27], [5.17, 6.04, 35.1], [1.7, 4.5, 34.88], [4.33, 16.85, 34.15], [2.51, 15.27, 33.95], [3.97, 13.32, 33.83], [3.19, 18.93, 33.72], [2.24, 11.62, 33.75], [3.59, 0.02, 33.59], [3.18, 8.98, 33.39], [4.69, 2.15, 33.12], [4.25, 6.44, 32.86], [-0.01, 20.77, 33.06], [2.78, 3.98, 32.4], [1.44, 18.74, 32.06], [1.86, 22.4, 31.91], [0.6, 16.19, 32.13], [1.05, 1.98, 31.42], [4.71, 13.79, 31.56], [1.12, 6.48, 31.85], [1.24, 12.14, 31.61], [0.08, 9.97, 31.82], [1.78, 8.61, 31.01]], "largest_force_eV_per_A": 0.039}, "notes_on_the_results": {"warnings": ["Cu₃VS₄'s bare levels, and so the dipole, are those of its partly filled plane, and may be far from a real surface's. So may the line-up, where the crystals hardly bond.", "Alone, the slab of MgAs₄ has states deep in its gap, as a face that isn't fully reconstructed does. Its bare levels, the dipole and the work may therefore be far from a real surface's, and so may the line-up where the crystals hardly bond.", "The joined cell has next to no gap in r²SCAN, so the offsets depend on how the states there are filled."]}, "run_times": ["structure search with the learned potential PET-MAD and D3 (264 atoms): 627 s on 16 vCPUs (Intel Xeon).", "r²SCAN+rVV10 potentials and edges of a bulk crystal in our DFT code, 2 runs (8 to 20 atoms): 8 to 9 s each on 16 vCPUs (AMD EPYC).", "HSE06 band edges of a bulk crystal in our DFT code, 2 runs (8 to 20 atoms): 13 to 27 s each on 16 vCPUs (AMD EPYC).", "r²SCAN+rVV10 relaxation of a slab in our DFT code, 2 runs (264 atoms): 1,397 to 3,231 s each on 60 vCPUs (Intel Xeon).", "r²SCAN+rVV10 single point of a slab in our DFT code, 2 runs (264 atoms): 424 to 946 s each on 60 vCPUs (Intel Xeon).", "r²SCAN+rVV10 relaxation of a slab in our DFT code, 3 runs (120 to 144 atoms): 436 to 988 s each on 16 vCPUs (AMD EPYC, Intel Xeon).", "r²SCAN+rVV10 single point of a slab in our DFT code, 3 runs (120 to 144 atoms): 207 to 385 s each on 16 vCPUs (Intel Xeon)."]}